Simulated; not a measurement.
{"material": "R-3m RbNdSe₂(10-14) on P4mm PbTiO₃(100)", "family": "junctions of semiconductors and insulators", "design": {"substrate": "PbTiO3", "film": "RbNdSe2", "fit": 1}, "method": "One abrupt interface between two stoichiometric slabs in vacuum, at 0 K, with the film strained to the substrate. Indices are on the axes of each space group's standard setting. Each crystal was relaxed beforehand in r²SCAN+rVV10 in VASP. The learned potential PET-MAD ranked its faces and endings, and with D3 chose the arrangement, and but for magnetic metals and some other magnets set the film's thinning and inner displacements and each slab's far face, which DFT holds as they are. r²SCAN+rVV10 in our DFT code (PAW, 480 eV, dipole correction) relaxed up to 6 Å on each side of the interface, and the same atoms of each slab alone, for up to three pairs of endings. The values are those of the pair with the highest work of separation less the cost of its two cuts, which is the potential's less what the bare slabs gain in DFT. Band edges are those of the unstrained bulk crystals in HSE06, plus any spin–orbit shift from r²SCAN in VASP, lined up by the atoms' potentials in each slab's middle, and followed to the interface along any field there.", "check_against_measurements": {"summary": "The valence offsets were compared with published measurements on 103 pairs, whatever face was measured, and the conduction offsets on 40, many of them derived from measured gaps. They were 0.91 and 0.93 eV off (root mean square). Half of the valence offsets were within 0.38 eV, but 19 missed by over 1 eV, and the worst by 3.9 eV. Sorted afterwards, those with a face that is said to be made neutral by a partly filled plane, or with a warning of a field, did no better than predicting no change, and those with a gap of over 6 eV were about 1.2 eV off. The work and the dipole are unchecked. About a fifth of the library was added after this comparison: most of its magnets, ordered alloys and semimetals, every crystal of over 24 atoms, and those with Pr, Nd or a noble gas.", "properties": {"valence offset": {"bar": "missed, with a mean error in a change of 0.92 eV, against a bar of 0.35 and 1.76 for predicting no change", "least_change_taken_as_resolved": "0.95 eV"}, "conduction offset": {"bar": "missed, with a mean error in a change of 0.70 eV, against a bar of 0.35 and 1.42 for predicting no change", "least_change_taken_as_resolved": "0.95 eV"}}}, "warnings": ["The 4f electrons of Nd are held in the core, as for a trivalent atom, by pslibrary's PAW files with an added f projector that was set by agreement with VASP.", "In real RbNdSe₂, 4f levels can lie inside this gap, which may then be narrower, and neither code has them.", "Nothing tests how far the two crystals would react in time, or whether this interface could be grown. Other faces, endings or oxygen contents can give very different values."], "caution": "Some of these results are doubtful; see the notes after them.", "substrate": {"formula": "PbTiO3", "space_group": "P4mm", "lattice_lengths_A": [3.895, 3.895, 4.133], "face": "(100)", "cells_in_the_ending": 1, "outer_planes_before_relaxing": "TiO₂, PbO at 1.9 Å", "on_the_relaxed_bare_face": "each element's outermost atom lies at a depth of 0.0 Å for O, 0.2 Å for Ti and 1.8 Å for Pb", "hse06_gap_eV": 2.86, "r2scan_rvv10_gap_without_spin_orbit_coupling_eV": 2.0, "spin_orbit_coupling_included": true, "bare_ionisation_energy_eV": 6.15, "bare_electron_affinity_eV": 3.29}, "film": {"formula": "RbNdSe2", "space_group": "R-3m", "lattice_lengths_A": [4.344, 4.344, 23.773], "face": "(10-14)", "cells_in_the_ending": 1, "outer_planes_before_relaxing": "RbNdSe, Se at 0.4 Å", "on_the_relaxed_bare_face": "each element's outermost atom lies at a depth of 0.0 Å for Rb, 0.0 Å for Se and 0.5 Å for Nd", "note": "The lattice lengths are the unstrained crystal's, and the bare levels the strained film's.", "hse06_gap_eV": 2.51, "r2scan_rvv10_gap_without_spin_orbit_coupling_eV": 2.18, "spin_orbit_coupling_included": true, "bare_ionisation_energy_eV": 4.87, "bare_electron_affinity_eV": 2.36}, "fit": "2 cells of RbNdSe₂(10-14) on 5 of PbTiO₃(100), with [1-210] along [02-1], in 80.5 Å² and 173 atoms; the film is strained by +2.6% and −3.7% in the plane and +0.6% along its normal", "values": {"valence_offset_eV": 1.5, "conduction_offset_eV": 1.15, "work_of_separation_J_per_m2": 0.77, "shortest_distance_across_A": 2.5, "interface_dipole_eV": 0.23, "alignment": "staggered (type II), with the lower conduction edge in PbTiO₃ and the higher valence edge in RbNdSe₂"}, "standard_errors": {}, "definitions": {"valence_offset_eV": "The film's valence edge less the substrate's.", "conduction_offset_eV": "The film's conduction edge less the substrate's.", "work_of_separation_J_per_m2": "The energy to part the interface into two relaxed slabs, with the film still strained.", "shortest_distance_across_A": "The shortest distance between an atom of the substrate and one of the film.", "interface_dipole_eV": "How far joining raises the film's levels against the substrate's, from where a common vacuum level puts them."}, "search": ["the learned potential PET-MAD, with D3's dispersion, relaxed 32 placings of 2 pairs of endings, and has a work of separation of 0.83 J/m² for this one", "PbTiO₃ ends, before relaxing and in one cell of its face, in TiO₂, PbO at 1.9 Å", "RbNdSe₂ ends, before relaxing and in one cell of its face, in RbNdSe, Se at 0.4 Å", "the potential has no spin, and was given La in place of Nd"], "other_endings": ["in the same DFT with PbTiO₃ ending in PbO, TiO₂ at 1.9 Å, which ranks 0.32 J/m² behind: valence offset +0.77 eV, conduction offset +0.42 eV, dipole +0.52 eV and work of separation 0.47 J/m², with a bare ionisation energy of 5.13 eV for PbTiO₃ and Nd–O nearest across (its joined cell's furthest atom, of Pb, moved 0.49 Å)"], "bonding": "shortest distance across 2.50 Å (Nd–O, the film's atom first); contacts within 1.17 times their covalent radii and 0.7 Å of both atoms' shortest: Nd–O 5.0 per nm² at 2.50–2.72 Å, Se–Ti 3.7 per nm² at 2.56–3.02 Å, Rb–O 5.0 per nm² at 2.91–3.32 Å, Rb–Ti 2.5 per nm² at 3.25–3.39 Å", "structure": {"cell_A": [[-7.791, 4.133, 0.0], [-3.895, -8.266, 0.0], [0.0, 0.0, 50.4]], "symbols": "Pb O Ti O O Pb O Ti O O Pb O Ti O O Pb O Ti O O Pb O Ti O O Pb O Ti O O Pb O Ti O O Pb O Ti O O Pb O Ti O O Pb O Ti O O Pb O Ti O O Pb O Ti O O Pb O Ti O O Pb O Ti O O Pb O Ti O O Pb O Ti O O Pb O Ti O O Pb O Ti O O Pb O Ti O O Pb O Ti O O Pb O Ti O O Pb O Ti O O Pb O Ti O O Pb O Ti O O Pb O Ti O O Se Rb Nd Se Se Rb Nd Se Se Rb Nd Se Se Rb Nd Se Se Rb Nd Se Se Rb Nd Se Se Rb Nd Se Se Rb Nd Se Se Rb Nd Se Se Rb Nd Se Se Rb Nd Se Se Rb Nd Se", "substrate_atoms": 125, "positions_from_the_learned_potential_A": [[-7.78, -4.31, 6.94], [-5.85, -1.55, 6.93], [-5.84, -1.92, 8.78], [-5.85, -3.69, 8.79], [-7.79, -1.55, 8.81], [-7.78, -4.15, 10.8], [-5.85, -1.57, 10.78], [-5.84, -1.9, 12.71], [-5.84, -3.69, 12.71], [-7.79, -1.59, 12.71], [-7.79, -4.12, 14.66], [-5.84, -1.59, 14.66], [-5.84, -1.9, 16.61], [-5.84, -3.69, 16.61], [-7.79, -1.59, 16.61], [-7.79, -4.12, 18.56], [-5.84, -1.59, 18.56], [-5.87, -1.88, 20.51], [-5.85, -3.66, 20.53], [-7.81, -1.6, 20.53], [-7.49, -3.93, 22.86], [-5.94, -1.52, 22.48], [-5.46, -1.48, 24.31], [-5.91, -3.2, 24.71], [-8.18, -1.71, 24.67], [-7.78, -0.17, 6.94], [-5.85, 2.58, 6.93], [-5.84, 2.21, 8.78], [-5.85, 0.44, 8.79], [-7.79, 2.58, 8.81], [-7.78, -0.01, 10.8], [-5.85, 2.56, 10.78], [-5.84, 2.23, 12.71], [-5.84, 0.44, 12.71], [-7.79, 2.54, 12.71], [-7.79, 0.02, 14.66], [-5.84, 2.54, 14.66], [-5.84, 2.23, 16.61], [-5.84, 0.44, 16.61], [-7.79, 2.54, 16.61], [-7.79, 0.02, 18.56], [-5.84, 2.54, 18.56], [-5.81, 2.18, 20.42], [-5.78, 0.4, 20.38], [-7.78, 2.58, 20.4], [-7.95, -0.09, 22.83], [-6.01, 2.2, 22.36], [-5.89, 2.21, 24.12], [-5.94, 0.38, 24.53], [-7.73, 2.46, 24.56], [-3.89, -4.31, 6.94], [-1.95, -1.55, 6.93], [-1.94, -1.92, 8.78], [-1.95, -3.69, 8.79], [-3.9, -1.55, 8.81], [-3.89, -4.15, 10.8], [-1.95, -1.57, 10.78], [-1.95, -1.9, 12.71], [-1.95, -3.69, 12.71], [-3.9, -1.59, 12.71], [-3.9, -4.12, 14.66], [-1.95, -1.59, 14.66], [-1.95, -1.9, 16.61], [-1.95, -3.69, 16.61], [-3.9, -1.59, 16.61], [-3.9, -4.12, 18.56], [-1.95, -1.59, 18.56], [-1.93, -1.98, 20.45], [-1.94, -3.73, 20.49], [-3.86, -1.57, 20.56], [-3.84, -4.12, 22.78], [-1.75, -1.64, 22.39], [-1.78, -1.71, 24.2], [-2.18, -3.4, 24.63], [-3.73, -1.38, 24.1], [-3.89, -0.17, 6.94], [-5.85, -5.68, 6.93], [-5.84, -6.05, 8.78], [-1.95, 0.44, 8.79], [-7.79, -5.69, 8.81], [-3.89, -0.01, 10.8], [-5.85, -5.71, 10.78], [-5.84, -6.04, 12.71], [-1.95, 0.44, 12.71], [-7.79, -5.72, 12.71], [-3.9, 0.02, 14.66], [-5.84, -5.72, 14.66], [-5.84, -6.04, 16.61], [-1.95, 0.44, 16.61], [-7.79, -5.72, 16.61], [-3.9, 0.02, 18.56], [-5.84, -5.72, 18.56], [-5.82, -5.9, 20.53], [-1.93, 0.55, 20.57], [-7.8, -5.73, 20.54], [-3.81, 0.23, 22.21], [-5.79, -5.7, 22.61], [-5.9, -6.19, 24.56], [-1.85, 0.34, 24.59], [-7.84, -5.88, 24.36], [-7.78, 3.96, 6.94], [-9.74, -1.55, 6.93], [-9.73, -1.92, 8.78], [-9.74, -3.69, 8.79], [-3.9, -5.69, 8.81], [-7.78, 4.12, 10.8], [-9.74, -1.57, 10.78], [-9.74, -1.9, 12.71], [-9.74, -3.69, 12.71], [-3.9, -5.72, 12.71], [-3.9, -8.25, 14.66], [-9.74, -1.59, 14.66], [-9.74, -1.9, 16.61], [-9.74, -3.69, 16.61], [-3.9, -5.72, 16.61], [-3.9, -8.25, 18.56], [-9.74, -1.59, 18.56], [-9.72, -1.87, 20.52], [-9.78, -3.66, 20.56], [-3.91, -5.71, 20.51], [-3.84, -8.14, 22.17], [-9.87, -1.61, 22.53], [-9.89, -2.3, 24.43], [-9.74, -4.0, 23.99], [-3.91, -5.65, 24.62], [-2.06, -2.08, 43.47], [-2.94, 1.35, 43.43], [-4.86, -2.71, 43.07], [-3.83, -5.6, 43.05], [-4.9, -2.83, 40.16], [-1.91, -1.52, 40.04], [-3.87, -5.71, 40.05], [-6.71, -6.46, 39.84], [-3.85, -5.72, 37.0], [-4.76, -2.33, 36.78], [-6.7, -6.46, 36.78], [-1.76, -1.0, 36.57], [-6.64, -6.46, 33.8], [-3.64, -5.14, 33.59], [-1.7, -1.0, 33.59], [-4.55, -1.74, 33.37], [-1.67, -0.99, 30.63], [-6.44, -5.88, 30.37], [-4.53, -1.76, 30.3], [-3.49, -4.52, 30.0], [-4.51, -1.54, 27.26], [-5.31, 1.66, 27.31], [-7.33, -2.49, 26.92], [-6.12, -5.43, 27.02], [-5.96, -0.01, 43.47], [-6.84, 3.41, 43.43], [-8.75, -0.65, 43.07], [-7.72, -3.53, 43.05], [-8.8, -0.77, 40.16], [-5.8, 0.55, 40.04], [-7.76, -3.65, 40.05], [-10.6, -4.39, 39.84], [-7.75, -3.65, 37.0], [-8.65, -0.26, 36.78], [-10.6, -4.39, 36.78], [-5.66, 1.07, 36.57], [-10.53, -4.39, 33.8], [-7.54, -3.07, 33.59], [-5.59, 1.07, 33.59], [-8.44, 0.33, 33.37], [-5.57, 1.1, 30.62], [-10.37, -3.76, 30.34], [-8.44, 0.26, 30.32], [-7.34, -2.56, 30.05], [-8.31, 0.37, 27.47], [-1.3, -0.42, 27.36], [-3.36, -4.27, 26.72], [-10.15, -3.04, 26.96]], "relaxed_positions_A": [[-7.78, -4.31, 6.94], [-5.85, -1.55, 6.93], [-5.84, -1.92, 8.78], [-5.85, -3.69, 8.79], [-7.79, -1.55, 8.81], [-7.78, -4.15, 10.8], [-5.85, -1.57, 10.78], [-5.84, -1.9, 12.71], [-5.84, -3.69, 12.71], [-7.79, -1.59, 12.71], [-7.79, -4.12, 14.66], [-5.84, -1.59, 14.66], [-5.84, -1.9, 16.61], [-5.84, -3.69, 16.61], [-7.79, -1.59, 16.61], [-7.79, -4.12, 18.56], [-5.84, -1.59, 18.56], [-5.86, -1.88, 20.52], [-5.84, -3.66, 20.53], [-7.81, -1.6, 20.51], [-7.49, -3.91, 22.84], [-5.96, -1.5, 22.47], [-5.46, -1.5, 24.32], [-5.94, -3.22, 24.67], [-8.19, -1.73, 24.68], [-7.78, -0.17, 6.94], [-5.85, 2.58, 6.93], [-5.84, 2.21, 8.78], [-5.85, 0.44, 8.79], [-7.79, 2.58, 8.81], [-7.78, -0.01, 10.8], [-5.85, 2.56, 10.78], [-5.84, 2.23, 12.71], [-5.84, 0.44, 12.71], [-7.79, 2.54, 12.71], [-7.79, 0.02, 14.66], [-5.84, 2.54, 14.66], [-5.84, 2.23, 16.61], [-5.84, 0.44, 16.61], [-7.79, 2.54, 16.61], [-7.79, 0.02, 18.56], [-5.84, 2.54, 18.56], [-5.82, 2.19, 20.43], [-5.78, 0.41, 20.37], [-7.79, 2.57, 20.4], [-7.95, -0.09, 22.86], [-6.03, 2.18, 22.37], [-5.89, 2.21, 24.13], [-5.94, 0.38, 24.52], [-7.73, 2.47, 24.56], [-3.89, -4.31, 6.94], [-1.95, -1.55, 6.93], [-1.94, -1.92, 8.78], [-1.95, -3.69, 8.79], [-3.9, -1.55, 8.81], [-3.89, -4.15, 10.8], [-1.95, -1.57, 10.78], [-1.95, -1.9, 12.71], [-1.95, -3.69, 12.71], [-3.9, -1.59, 12.71], [-3.9, -4.12, 14.66], [-1.95, -1.59, 14.66], [-1.95, -1.9, 16.61], [-1.95, -3.69, 16.61], [-3.9, -1.59, 16.61], [-3.9, -4.12, 18.56], [-1.95, -1.59, 18.56], [-1.93, -1.98, 20.47], [-1.94, -3.73, 20.49], [-3.87, -1.57, 20.57], [-3.84, -4.12, 22.75], [-1.73, -1.67, 22.4], [-1.78, -1.71, 24.22], [-2.22, -3.38, 24.69], [-3.74, -1.38, 24.04], [-3.89, -0.17, 6.94], [-5.85, -5.68, 6.93], [-5.84, -6.05, 8.78], [-1.95, 0.44, 8.79], [-7.79, -5.69, 8.81], [-3.89, -0.01, 10.8], [-5.85, -5.71, 10.78], [-5.84, -6.04, 12.71], [-1.95, 0.44, 12.71], [-7.79, -5.72, 12.71], [-3.9, 0.02, 14.66], [-5.84, -5.72, 14.66], [-5.84, -6.04, 16.61], [-1.95, 0.44, 16.61], [-7.79, -5.72, 16.61], [-3.9, 0.02, 18.56], [-5.84, -5.72, 18.56], [-5.81, -5.92, 20.54], [-1.93, 0.54, 20.57], [-7.8, -5.73, 20.54], [-3.83, 0.25, 22.23], [-5.77, -5.7, 22.6], [-5.9, -6.17, 24.57], [-1.86, 0.35, 24.59], [-7.83, -5.88, 24.34], [-7.78, 3.96, 6.94], [-9.74, -1.55, 6.93], [-9.73, -1.92, 8.78], [-9.74, -3.69, 8.79], [-3.9, -5.69, 8.81], [-7.78, 4.12, 10.8], [-9.74, -1.57, 10.78], [-9.74, -1.9, 12.71], [-9.74, -3.69, 12.71], [-3.9, -5.72, 12.71], [-3.9, -8.25, 14.66], [-9.74, -1.59, 14.66], [-9.74, -1.9, 16.61], [-9.74, -3.69, 16.61], [-3.9, -5.72, 16.61], [-3.9, -8.25, 18.56], [-9.74, -1.59, 18.56], [-9.71, -1.88, 20.54], [-9.79, -3.67, 20.56], [-3.91, -5.7, 20.5], [-3.84, -8.14, 22.2], [-9.88, -1.62, 22.52], [-9.9, -2.32, 24.47], [-9.73, -4.01, 23.96], [-3.91, -5.64, 24.64], [-2.11, -2.2, 43.34], [-2.99, 1.22, 43.3], [-4.9, -2.84, 42.94], [-3.87, -5.72, 42.92], [-4.95, -2.95, 40.02], [-1.95, -1.64, 39.91], [-3.92, -5.83, 39.92], [-6.75, -6.58, 39.71], [-3.9, -5.84, 36.87], [-4.8, -2.45, 36.65], [-6.75, -6.58, 36.65], [-1.81, -1.12, 36.44], [-6.68, -6.58, 33.67], [-3.69, -5.26, 33.46], [-1.74, -1.12, 33.46], [-4.59, -1.86, 33.24], [-1.7, -1.06, 30.52], [-6.45, -5.92, 30.34], [-4.55, -1.81, 30.26], [-3.49, -4.54, 29.87], [-4.5, -1.59, 27.18], [-5.3, 1.63, 27.27], [-7.31, -2.49, 26.9], [-6.12, -5.41, 27.0], [-6.0, -0.13, 43.34], [-6.89, 3.29, 43.3], [-8.8, -0.77, 42.94], [-7.77, -3.65, 42.92], [-8.84, -0.89, 40.02], [-5.85, 0.43, 39.91], [-7.81, -3.77, 39.92], [-10.65, -4.51, 39.71], [-7.79, -3.78, 36.87], [-8.7, -0.38, 36.65], [-10.64, -4.51, 36.65], [-5.71, 0.94, 36.44], [-10.58, -4.52, 33.67], [-7.58, -3.19, 33.46], [-5.64, 0.94, 33.46], [-8.49, 0.2, 33.24], [-5.59, 1.02, 30.52], [-10.38, -3.81, 30.31], [-8.45, 0.22, 30.25], [-7.36, -2.58, 29.94], [-8.28, 0.32, 27.4], [-1.29, -0.45, 27.33], [-3.34, -4.29, 26.73], [-10.13, -3.06, 26.93]], "largest_force_eV_per_A": 0.026}, "notes_on_the_results": {"warnings": ["The crystals have begun to react or mix, and the values include that. These atoms have lost at least half of their shortest bonds to their own crystal, and are bonded to the other: 1 O of PbTiO₃ (from Ti to Nd)."]}, "run_times": ["structure search with the learned potential PET-MAD and D3 (173 atoms): 526 s on 16 vCPUs (AMD EPYC).", "r²SCAN+rVV10 potentials and edges of a bulk crystal in our DFT code, 2 runs (4 to 5 atoms): 4 to 5 s each on 16 vCPUs (AMD EPYC).", "HSE06 band edges of a bulk crystal in our DFT code (5 atoms): 10 s on 16 vCPUs (AMD EPYC).", "HSE06 band edges of a bulk crystal in our DFT code (4 atoms): 32 s on 16 vCPUs (AMD EPYC).", "r²SCAN+rVV10 relaxation of a slab in our DFT code, 5 runs (48 to 173 atoms): 55 to 698 s each on 16 vCPUs (AMD EPYC, Intel Xeon).", "r²SCAN+rVV10 single point of a slab in our DFT code, 5 runs (48 to 173 atoms): 44 to 320 s each on 16 vCPUs (AMD EPYC, Intel Xeon)."]}